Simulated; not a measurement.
{"formula": "NH4SbF6", "space_group": "C2/c", "property": "Bader charges", "method": {"name": "r²SCAN+rVV10, with Bader's analysis of the density", "program": "our DFT code", "known_error": "In our tests on over 100 crystals, our DFT code's and VASP's mean charges of an element differed by 0.01 e in the median, and by about 0.3 e at most, in perchlorates, where our DFT code's match a calculation with all the electrons."}, "notes": ["A Bader charge is not an oxidation state: in a salt it's usually smaller, and in an alloy it also counts how the atoms share the space.", "Our own script averages the atoms' charges, and gives any maximum of the density on a bond between two like atoms of a non-metal or metalloid to those atoms.", "The values leave out spin–orbit coupling.", "The remaining notes are on the crystal's structure and ground state.", "In a crystal of molecules, the gap in r²SCAN+rVV10 was typically 35 to 45% narrower than by G₀W₀ in our tests."], "values": {"mean_charges_e": {"N": -1.13, "H": 0.51, "Sb": 3.39, "F": -0.72}, "mean_basin_volumes_Å3": {"N": 13.4, "H": 2.6, "Sb": 8.1, "F": 15.0}}, "structure": {"cell": {"a": 10.165, "b": 4.896, "c": 9.928, "beta": 99.48}, "sites": [["N", "4e", 0, 0.1132, 0.25], ["H", "8f", 0.0564, -0.0059, 0.1969], ["H", "8f", 0.0604, 0.2372, 0.3166], ["Sb", "4c", 0.25, 0.25, 0], ["F", "8f", 0.0928, 0.4056, 0.8994], ["F", "8f", 0.1474, 0.0577, 0.5358], ["F", "8f", 0.2157, 0.4156, 0.1625]], "relaxed_in": "r²SCAN+rVV10", "starting_structure": "a guess, made by putting other elements into another crystal's structure, and relaxing or resizing it with learned potentials"}, "ground_state": {"method": "r²SCAN+rVV10", "program": "our DFT code", "energy_above_hull_meV_per_atom": 0, "magnetic_order": "none"}, "run_times": {"this_property": ["Our DFT code, r²SCAN+rVV10 single point with Bader charges (24 atoms, 180 k-points): 11 s on 16 vCPUs (Intel Xeon)."]}}